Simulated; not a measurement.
{"formula": "Sc7Au2S2", "space_group": "Imm2", "property": "orbital make-up of the electronic states", "method": {"name": "r²SCAN, with Löwdin's projections of the states", "program": "our DFT code", "known_error": "In our tests on 61 crystals, our DFT code and VASP agreed within 0.05 eV on a centre and 1 point on a share nine times in ten, but another choice of orbitals often changes a share by 10 to 60% of itself, and typically moves a centre by 0.1 eV, or by 0.3 for an early metal's d and 0.7 for a metal's p."}, "notes": ["Our DFT code projects the states on free atoms' orbitals, made orthogonal by Löwdin's method, and our own script averages over energy, so counts and shares are approximate.", "A shell's centre is the mean energy of the middle 80% of its filled states, over all its element's atoms, and its marks are the means around their 10% and 90% points. Its count includes its share of the bonds, so a formally empty shell has one too.", "Energies are from the Fermi level, and states are counted down to −12 eV, or −17 for Sc 3d and S 3p. A shell may have gaps between its marks, so its centre is a mean and needn't be a level. Weight in a distant band can pull a mark far out, and the centre too.", "Densities of states are of both spins, and are converged to about 5%, except beside narrow peaks and in dips. Those at the Fermi level are averaged over about 0.1 eV, so beside a steep edge they take in its tail.", "The rest of the states lies in shells that aren't named, such as most elements' outer s, or in no orbital, as between the atoms. Most metals' empty p shells aren't projected on, so their neighbours' counts and shares take in part of that weight.", "The d shell of Sc is wide enough to take in part of the neighbours' states, so its weight in the filled states and at the Fermi level can be too high.", "These states are calculated without spin–orbit coupling, which would split Au 5d.", "The remaining notes are on the crystal's structure and ground state.", "r²SCAN can give a metal moments that are too large, or that the real one lacks, and can choose the wrong order."], "values": {"filled_shells": {"Sc 3d": {"electrons_per_atom": 1.9, "centre_eV": -1.86, "lower_mark_eV": -5.8, "upper_mark_eV": -0.2}, "Au 5d": {"electrons_per_atom": 9.5, "centre_eV": -5.5, "lower_mark_eV": -5.9, "upper_mark_eV": -5.0}, "S 3p": {"electrons_per_atom": 4.8, "centre_eV": -5.34, "lower_mark_eV": -6.3, "upper_mark_eV": -4.0}}, "states_at_the_fermi_level_per_eV_per_atom": 0.59, "mean_states_per_eV_per_atom_in_ranges_from_the_fermi_level": {"−1.5 to 0 eV": 0.7, "−0.3 to 0 eV": 0.72, "0 to 0.3 eV": 0.73, "0 to 1.5 eV": 0.97}, "shares_at_the_fermi_level_percent": {"Sc 3d": 83, "Au 5d": 2, "S 3p": 1, "the rest": 14}, "states_at_the_fermi_level_per_eV_per_atom_of_its_element": {"Sc 3d": 0.77, "Au 5d": 0.07, "S 3p": 0.032}}, "structure": {"cell": {"a": 3.68, "b": 13.841, "c": 8.745}, "sites": [["Sc", "2a", 0, 0, 0], ["Sc", "4d", 0, 0.1098, 0.4], ["Sc", "4d", 0, 0.3214, 0.6195], ["Sc", "4d", 0, 0.3719, 0.2403], ["Au", "4d", 0, 0.236, 0.9147], ["S", "2a", 0, 0, 0.6526], ["S", "2b", 0, 0.5, 0.743]], "relaxed_in": "r²SCAN", "starting_structure": "a guess, made by putting other elements into a structure that a learned potential had relaxed, and scaling its cell"}, "ground_state": {"method": "r²SCAN", "program": "our DFT code", "energy_above_hull_meV_per_atom": 70, "magnetic_order": "ferromagnetic"}, "notes_on_the_results": {"notes": ["Within 1.5 eV of the Fermi level the density of states, per eV and atom and averaged over about 0.1 eV, is highest (1.22) at +1.00 eV. Within 1.5 eV of the Fermi level it is lowest (0.48) at the lower end of that range."]}, "run_times": {"this_property": ["Our DFT code, r²SCAN single point with density of states (11 atoms, 11×11×11 k-mesh, 19×19×19 k-mesh for the density of states, spin-polarised): 6.4 min on 16 vCPUs (AMD EPYC)."]}}